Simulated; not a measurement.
{"material": "Aea2 Si₂CN₄(100) on P3₂21 SiO₂(01-11)", "family": "junctions of semiconductors and insulators", "design": {"substrate": "SiO2", "film": "Si2CN4", "fit": 1}, "method": "One abrupt interface between two stoichiometric slabs in vacuum, at 0 K, with the film strained to the substrate. Each crystal was relaxed beforehand in r²SCAN+rVV10 in VASP. The learned potential PET-MAD ranked its faces and endings, and with D3 chose the arrangement, and but for a ferromagnet set the film's thinning and inner displacements and each slab's far face, which DFT holds as they are. r²SCAN+rVV10 in our DFT code (PAW, 480 eV, dipole correction) relaxed up to 6 Å on each side of the interface, and the same atoms of each slab alone, for up to three pairs of endings. The values are those of the pair with the highest work of separation less what its two cuts cost in the potential. Band edges are those of the unstrained bulk crystals in HSE06, plus any spin–orbit shift from r²SCAN in VASP, lined up by the atoms' potentials in each slab's middle, and followed to the interface along any field there.", "check_against_measurements": {"summary": "The valence offsets were compared with published measurements on 103 pairs, whatever face was measured, and the conduction offsets on 40, many of them derived from measured gaps. They were 0.91 and 0.93 eV off (root mean square). Half of the valence offsets were within 0.38 eV, but 19 missed by over 1 eV, and the worst by 3.9 eV. Sorted afterwards, those with a face that is said to be made neutral by a partly filled plane, or with a warning of a field, did no better than predicting no change, and those with a gap of over 6 eV were about 1.2 eV off. The work and the dipole are unchecked. About a fifth of the library was added after this comparison: most of its magnets, ordered alloys and semimetals, every crystal of over 24 atoms, and those with Pr, Nd or a noble gas.", "properties": {"valence offset": {"bar": "missed, with a mean error in a change of 0.92 eV, against a bar of 0.35 and 1.76 for predicting no change", "least_change_taken_as_resolved": "0.95 eV"}, "conduction offset": {"bar": "missed, with a mean error in a change of 0.70 eV, against a bar of 0.35 and 1.42 for predicting no change", "least_change_taken_as_resolved": "0.95 eV"}}}, "known_limit": "Our DFT code often warns that a k-mesh, which is shifted off Γ, lacks the crystal's symmetry. For 107 bulk crystals with that warning, the HSE06 gaps were within 0.1 eV of VASP's. Its effect on the slabs is untested.", "warnings": ["Nothing tests whether the two crystals would react, or whether this interface could be grown. Other faces, endings or oxygen contents can give very different values."], "caution": "Some of these results are doubtful; see the notes after them.", "substrate": {"formula": "SiO2", "space_group": "P3_221", "lattice_lengths_A": [4.874, 4.874, 5.383], "face": "(01-11)", "cells_in_the_ending": 1, "outer_planes_before_relaxing": "O, SiO at 0.9 Å, SiO₂ at 1.3 Å, SiO at 1.7 Å", "hse06_gap_eV": 7.86, "spin_orbit_coupling_included": false, "bare_ionisation_energy_eV": 9.22, "bare_electron_affinity_eV": 1.36}, "film": {"formula": "Si2CN4", "space_group": "Aea2", "lattice_lengths_A": [5.447, 13.937, 4.835], "face": "(100)", "cells_in_the_ending": 1, "outer_planes_before_relaxing": "SiN, CN₂ at 0.7 Å, SiN at 1.3 Å, SiN at 2.8 Å", "hse06_gap_eV": 5.77, "spin_orbit_coupling_included": false, "bare_ionisation_energy_eV": 7.64, "bare_electron_affinity_eV": 1.87}, "fit": "1 cell of Si₂CN₄(100) on 1 of SiO₂(01-11), with [001] along [2-1-10], in 33.3 Å² and 103 atoms; the film is strained by +0.8% and −1.8% in the plane and +0.9% along its normal", "values": {"valence_offset_eV": 2.05, "conduction_offset_eV": -0.04, "work_of_separation_J_per_m2": 2.5, "shortest_distance_across_A": 1.61, "interface_dipole_eV": 0.47, "alignment": "between types I and II, as the two conduction edges are nearly level"}, "standard_errors": {}, "definitions": {"valence_offset_eV": "The film's valence edge less the substrate's.", "conduction_offset_eV": "The film's conduction edge less the substrate's.", "work_of_separation_J_per_m2": "The energy to part the interface into two relaxed slabs, with the film still strained.", "shortest_distance_across_A": "The shortest distance between an atom of the substrate and one of the film.", "interface_dipole_eV": "How far joining raises the film's levels against the substrate's, from where a common vacuum level puts them."}, "search": ["the learned potential PET-MAD, with D3's dispersion, relaxed 32 placings, and has a work of separation of 2.54 J/m² for this one", "SiO₂ ends, before relaxing and in one cell of its face, in O, SiO at 0.9 Å, SiO₂ at 1.3 Å, SiO at 1.7 Å", "Si₂CN₄ ends, before relaxing and in one cell of its face, in SiN, CN₂ at 0.7 Å, SiN at 1.3 Å, SiN at 2.8 Å"], "other_endings": [], "bonding": "shortest distance across 1.61 Å (Si–O, the film's atom first); contacts within 1.17 times their covalent radii and 0.7 Å of both atoms' shortest: Si–O 3.0 per nm² at 1.61 Å, N–Si 3.0 per nm² at 1.72 Å", "structure": {"cell_A": [[4.874, 0.0, 0.0], [2.437, 6.84, 0.0], [0.0, 0.0, 51.2]], "symbols": "O Si O O Si O O Si O O Si O O Si O O Si O O Si O O Si O O Si O O Si O O Si O O Si O O Si O O Si O O Si O O Si O O Si O O Si O N Si N C N Si N N Si N C N Si N N Si N C N Si N N Si N C N Si N N Si N C N Si N N Si N C N Si N N Si N C N Si N", "substrate_atoms": 54, "positions_from_the_learned_potential_A": [[3.54, 5.48, 6.87], [3.81, 0.56, 8.84], [1.81, 3.47, 7.67], [4.76, 1.62, 8.14], [2.73, 4.82, 7.99], [2.3, 0.99, 8.68], [6.52, 5.86, 8.77], [1.31, 2.27, 8.56], [3.58, 4.31, 9.34], [1.1, 2.71, 10.12], [3.59, 4.7, 10.88], [4.15, 0.84, 10.79], [4.59, 5.97, 11.16], [5.05, 2.24, 11.31], [2.18, 5.14, 11.51], [4.02, 3.39, 11.74], [6.03, 6.33, 11.73], [1.11, 1.92, 12.56], [5.98, 6.65, 13.3], [1.13, 2.18, 14.16], [4.11, 5.11, 14.31], [2.09, 3.44, 14.48], [5.05, 6.4, 14.6], [4.53, 2.52, 14.71], [1.67, 0.85, 14.88], [3.57, 3.78, 15.03], [5.98, 6.16, 15.89], [3.54, 4.04, 16.63], [6.01, 6.42, 17.48], [1.67, 2.51, 17.63], [4.53, 0.84, 17.8], [2.61, 3.8, 17.92], [4.53, 6.76, 18.03], [6.55, 5.08, 18.2], [1.13, 1.18, 18.35], [3.54, 3.55, 19.21], [1.11, 1.44, 19.95], [3.56, 3.82, 20.8], [6.52, 6.75, 20.85], [4.51, 5.08, 21.11], [5.01, 1.18, 21.21], [2.08, 4.16, 21.34], [4.1, 2.48, 21.52], [6.0, 5.43, 21.62], [0.99, 0.88, 22.56], [5.99, 5.77, 23.2], [1.17, 1.18, 24.13], [4.09, 4.17, 24.02], [2.23, 2.39, 24.28], [5.05, 5.39, 24.45], [4.69, 1.68, 24.85], [4.16, 6.69, 24.87], [3.61, 2.9, 24.91], [5.98, 4.88, 25.67], [1.03, 2.46, 44.33], [4.39, 2.17, 43.9], [3.59, 0.71, 44.07], [6.32, 6.36, 44.04], [6.51, 5.19, 44.02], [1.76, 3.61, 43.37], [3.45, 3.33, 43.09], [5.91, 3.67, 41.76], [4.22, 4.02, 41.68], [3.94, 5.68, 41.62], [4.01, 6.82, 41.21], [1.59, 1.11, 40.81], [1.79, 2.77, 40.5], [3.46, 3.2, 40.36], [5.91, 3.15, 39.0], [4.23, 2.83, 38.86], [3.93, 1.23, 38.47], [3.97, 0.04, 38.31], [6.37, 5.69, 38.16], [1.79, 4.09, 37.76], [3.48, 3.76, 37.63], [5.91, 3.76, 36.25], [4.23, 4.09, 36.11], [3.93, 5.69, 35.72], [1.53, 0.04, 35.56], [1.5, 1.22, 35.41], [1.79, 2.82, 35.02], [3.48, 3.15, 34.88], [5.91, 3.15, 33.5], [4.23, 2.83, 33.37], [3.93, 1.23, 32.97], [3.97, 0.04, 32.82], [6.37, 5.69, 32.66], [1.79, 4.09, 32.27], [3.48, 3.76, 32.13], [5.9, 3.77, 30.76], [4.23, 4.19, 30.64], [4.06, 5.86, 30.49], [1.64, 0.15, 30.09], [1.61, 1.28, 29.71], [1.79, 2.94, 29.48], [3.46, 3.37, 29.34], [5.87, 3.4, 28.0], [4.25, 2.89, 27.87], [4.13, 1.2, 27.77], [4.53, 0.08, 27.75], [2.49, 5.78, 27.77], [1.95, 4.39, 26.94], [3.36, 3.47, 26.51]], "relaxed_positions_A": [[3.54, 5.48, 6.87], [3.81, 0.56, 8.84], [1.81, 3.47, 7.67], [4.76, 1.62, 8.14], [2.73, 4.82, 7.99], [2.3, 0.99, 8.68], [6.52, 5.86, 8.77], [1.31, 2.27, 8.56], [3.58, 4.31, 9.34], [1.1, 2.71, 10.12], [3.59, 4.7, 10.88], [4.15, 0.84, 10.79], [4.59, 5.97, 11.16], [5.05, 2.24, 11.31], [2.18, 5.14, 11.51], [4.02, 3.39, 11.74], [6.03, 6.33, 11.73], [1.11, 1.92, 12.56], [5.98, 6.65, 13.3], [1.13, 2.18, 14.16], [4.11, 5.11, 14.31], [2.09, 3.44, 14.48], [5.05, 6.4, 14.6], [4.53, 2.52, 14.71], [1.67, 0.85, 14.88], [3.57, 3.78, 15.03], [5.98, 6.16, 15.89], [3.54, 4.04, 16.63], [6.01, 6.42, 17.48], [1.67, 2.51, 17.63], [4.53, 0.84, 17.8], [2.61, 3.8, 17.92], [4.53, 6.76, 18.03], [6.55, 5.08, 18.2], [1.13, 1.18, 18.35], [3.54, 3.55, 19.21], [1.11, 1.44, 19.95], [3.56, 3.82, 20.8], [6.52, 6.75, 20.85], [4.51, 5.08, 21.1], [5.01, 1.18, 21.21], [2.08, 4.16, 21.34], [4.09, 2.47, 21.52], [6.0, 5.43, 21.61], [0.99, 0.87, 22.55], [5.99, 5.78, 23.2], [1.18, 1.19, 24.13], [4.1, 4.17, 24.0], [2.23, 2.4, 24.26], [5.06, 5.4, 24.45], [4.69, 1.69, 24.85], [4.17, 6.69, 24.87], [3.61, 2.91, 24.9], [5.99, 4.87, 25.66], [1.03, 2.45, 44.33], [4.38, 2.16, 43.91], [3.59, 0.71, 44.08], [6.32, 6.36, 44.05], [6.5, 5.19, 44.03], [1.75, 3.6, 43.38], [3.44, 3.32, 43.1], [5.9, 3.66, 41.77], [4.21, 4.01, 41.69], [3.93, 5.68, 41.63], [4.01, 6.81, 41.21], [1.58, 1.1, 40.81], [1.79, 2.77, 40.51], [3.46, 3.19, 40.36], [5.91, 3.15, 39.01], [4.22, 2.82, 38.87], [3.92, 1.22, 38.48], [3.96, 0.03, 38.32], [6.36, 5.68, 38.16], [1.79, 4.08, 37.77], [3.47, 3.76, 37.63], [5.91, 3.76, 36.26], [4.22, 4.08, 36.12], [3.92, 5.68, 35.73], [1.53, 0.03, 35.57], [1.49, 1.22, 35.41], [1.79, 2.82, 35.02], [3.47, 3.15, 34.89], [5.91, 3.15, 33.51], [4.22, 2.82, 33.37], [3.92, 1.22, 32.98], [3.96, 0.03, 32.82], [6.36, 5.68, 32.67], [1.79, 4.08, 32.27], [3.47, 3.76, 32.14], [5.89, 3.77, 30.77], [4.23, 4.19, 30.65], [4.04, 5.86, 30.5], [1.63, 0.15, 30.1], [1.6, 1.29, 29.71], [1.79, 2.94, 29.48], [3.46, 3.37, 29.33], [5.88, 3.39, 27.99], [4.24, 2.89, 27.87], [4.11, 1.21, 27.77], [4.51, 0.08, 27.76], [2.46, 5.77, 27.78], [1.95, 4.39, 26.94], [3.36, 3.48, 26.51]], "largest_force_eV_per_A": 0.054}, "notes_on_the_results": {"warnings": ["Alone, the slab of SiO₂ has states deep in its gap, as a face that isn't fully reconstructed does. Its bare levels, the dipole and the work may therefore be far from a real surface's."]}, "run_times": ["structure search with the learned potential PET-MAD and D3 (103 atoms): 351 s on 16 vCPUs (AMD EPYC).", "r²SCAN+rVV10 potentials and edges of a bulk crystal in our DFT code, 2 runs (9 to 14 atoms): 5 to 8 s each on 16 vCPUs (AMD EPYC).", "HSE06 band edges of a bulk crystal in our DFT code, 2 runs (9 to 14 atoms): 16 s each on 16 vCPUs (AMD EPYC).", "r²SCAN+rVV10 relaxation of a slab in our DFT code, 3 runs (49 to 103 atoms): 27 to 97 s each on 16 vCPUs (AMD EPYC).", "r²SCAN+rVV10 single point of a slab in our DFT code, 3 runs (49 to 103 atoms): 19 to 55 s each on 16 vCPUs (AMD EPYC)."]}